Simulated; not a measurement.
{"property": "nucleation of a metal on a surface: a small cluster, flat against heaped", "metal": "Zn", "atoms": 3, "substrate": "bare InP(110)", "series": ["Zn clusters on bare InP(110), by the number of atoms", "Clusters of 3 atoms on bare InP(110), by the metal", "Clusters of 3 Zn atoms, by the substrate"], "slab": "The slab was cut from the bulk crystal, with 5 atomic layers and a bare, relaxed back. The lowest 2 are held. Its cell has 60 atoms.", "method": "Plane-wave PAW DFT, with a dipole correction, a 2×2 k-mesh shifted off Γ and 0.03 eV of Gaussian smearing, from which the energies are extrapolated to none. r²SCAN+rVV10 (cutoff 450 eV) chose the structures. PBEsol (420 eV) and rev-vdW-DF2 (420 eV) relaxed those again wherever they give a value, with no wider search. All are on r²SCAN+rVV10's lattice. In the DFT code each final energy had a search for lower electronic states with collinear spins, which doesn't try every magnetic order. There is no spin–orbit, zero-point or thermal term, and no vibrations were calculated. The free atom is in each method's lowest state, which needn't be the real atom's.", "search": "The learned potentials PET-MAD-S v1.6.0 and PET-OMat-S v1.0.0 (with D3) and a third one relaxed 370 random, grown and altered starts, and any that split or came within 4.3 Å of its periodic image was dropped. r²SCAN+rVV10 at 450 eV on a 1×1 k-mesh shifted off Γ began to relax 15 of their low structures, and went on with 3, of which 2 had the full settings. A potential also chose some of the relaxations' steps, but every structure here ends on DFT's own forces (at most 0.06 eV/Å, or 0.08 in the other relaxed methods).", "definitions": "A cluster is heaped if an atom sits on top of others, or stands over 1.2 Å above one and clearly further from the slab, so an upright one counts. Any other is called flat, and can be tilted, puckered or even three-dimensional. Either may be a saddle. One under which a bond of the slab has parted counts apart, as reacted. Reactions, alloying and defects weren't searched for. But for their difference, the energies are of the lower of flat and heaped, and a positive binding is a gain.", "known_errors": "This method missed our own marks against measurements. In r²SCAN+rVV10, dimers' binding on metals had a median error of 47% (0.09 eV; always guessing the measured median gives 34%), too strong in 6 of 14, with the right sign in 10 of 11 changes over 0.1 eV. Lone atoms' binding, nearly all on metals, had a median error of 26% (0.53 eV; always guessing the measured median gives 15%), too strong in 21 of 26, with the right sign in 48 of 62 changes over 0.1 eV. Whether the flat cluster of six is the lower gave the observed wetting in 50 of 59 pairs, and wrongly said 'wets' in 9 and 'does not wet' in 0, while guessing that metals alone are wetted gets 50. No nitride, silica or passivated face was among these. A search of twice the effort from another seed, on 25 random pairs of this sort, ended over 0.1 eV lower for 8 of 129 structures and as much higher for 1 (by at most 1.2 eV, or 11% of that one's binding against free atoms). It found 6 forms that the first hadn't, and missed 3. With a denser mesh (and a metal one layer thicker) or a wider sheet, the binding per atom of 12 clusters of four against free atoms moved by at most 0.09 eV (2%). Heaped less flat moved by at most 0.11 eV (10% of its mean size), but for one case whose new search missed the lowest heap, by 2.0 eV.", "doubts": ["Some of these results are doubtful; see the notes after them."], "energies_eV": {"heaped less flat, for the whole cluster (positive if flat is lower)": {"r²SCAN+rVV10": 0.7, "PBEsol": 0.76, "rev-vdW-DF2": 0.5}, "binding per atom, against lone adatoms": {"r²SCAN+rVV10": 0.07, "PBEsol": 0.11, "rev-vdW-DF2": 0.04}, "binding of the last atom, against a lone adatom": {"r²SCAN+rVV10": 0.35, "PBEsol": 0.42}, "energy per atom over the bulk metal": {"r²SCAN+rVV10": 0.51, "PBEsol": 0.46, "rev-vdW-DF2": 0.32}, "binding per atom, against free atoms": {"r²SCAN+rVV10": 1.17, "PBEsol": 1.12, "rev-vdW-DF2": 0.79}}, "agreement_on_the_sign": {"heaped less flat, for the whole cluster (positive if flat is lower)": "all 3 methods agree", "binding per atom, against lone adatoms": "too close to tell, as a value is within 0.04 eV of zero"}, "structures_in_r²SCAN+rVV10": {"surface_cell_ang": [[12.49, 0.0], [0.0, 11.77]], "flat": {"shape": "planar", "raised_atoms": 0, "distances_between_neighbours_ang": [2.47, 2.47], "each_atom's_nearest_in_the_slab_ang": ["P 2.32", "P 2.33", "P 2.61"], "heights_over_the_clean_slab's_highest_atom_but_H_ang": [0.51, 0.51, 0.78], "largest_move_of_a_slab_atom_but_H_ang": 1.34, "bader_charge_e": 0.82, "atoms'_Hirshfeld_moments_muB": [0.0, 0.0, 0.0], "moment_of_the_cell_muB": 0.0, "highest_filled_and_lowest_empty_level_on_the_mesh_from_the_vacuum_eV": [-5.03, -3.46], "binding_within_the_cluster_lifted_off_and_frozen_eV": 0.0, "binding_of_that_frozen_cluster_to_the_slab_eV": 3.52, "distance_to_its_periodic_image_ang": 7.8, "atoms_from_its_middle_ang": ["Zn 2.36 -0.23 -0.09", "Zn -2.36 -0.22 -0.09", "Zn 0.00 0.45 0.18"], "nearest_slab_atoms_ang": ["P 4.02 -1.78 -0.59", "P -4.02 -1.78 -0.58", "P 0.00 -1.98 -0.77", "In -2.02 2.46 -1.00", "In 2.01 2.46 -1.01", "P -2.10 0.82 -3.00", "P 2.09 0.82 -3.00", "In -2.15 -3.23 -1.32", "In 2.14 -3.23 -1.32", "In 4.17 -0.69 -2.93", "In -4.17 -0.69 -2.93"]}, "heaped": {"shape": "planar", "raised_atoms": 1, "distances_between_neighbours_ang": [2.5, 2.65], "each_atom's_nearest_in_the_slab_ang": ["P 2.42, In 2.68", "P 2.48, In 2.66", "P 3.50"], "heights_over_the_clean_slab's_highest_atom_but_H_ang": [0.77, 0.97, 2.44], "largest_move_of_a_slab_atom_but_H_ang": 0.62, "bader_charge_e": 0.44, "atoms'_Hirshfeld_moments_muB": [0.0, 0.0, 0.0], "moment_of_the_cell_muB": 0.0, "highest_filled_and_lowest_empty_level_on_the_mesh_from_the_vacuum_eV": [-4.79, -3.63], "binding_within_the_cluster_lifted_off_and_frozen_eV": 0.18, "binding_of_that_frozen_cluster_to_the_slab_eV": 2.64, "distance_to_its_periodic_image_ang": 8.4, "atoms_from_its_middle_ang": ["Zn 2.05 -0.03 -0.62", "Zn -2.04 -0.04 -0.42", "Zn -0.01 0.07 1.05"], "nearest_slab_atoms_ang": ["P 3.14 -2.01 -1.48", "P -1.07 -2.04 -1.54", "In -2.88 2.20 -1.57", "In 1.26 2.31 -1.66", "P 1.13 0.75 -3.75"]}}, "lone_adatom": {"binding_against_the_free_atom_eV": {"r²SCAN+rVV10": 1.1, "PBEsol": 1.01, "rev-vdW-DF2": 0.75}, "in_r²SCAN+rVV10": {"each_atom's_nearest_in_the_slab_ang": ["P 2.45, In 2.63"], "heights_over_the_clean_slab's_highest_atom_but_H_ang": [0.74], "largest_move_of_a_slab_atom_but_H_ang": 0.58, "bader_charge_e": 0.25, "atoms'_Hirshfeld_moments_muB": [0.0], "moment_of_the_cell_muB": 0.0, "highest_filled_and_lowest_empty_level_on_the_mesh_from_the_vacuum_eV": [-5.3, -3.65]}}, "free_atom's_unpaired_electrons": {"r²SCAN+rVV10": 0.0, "PBEsol": 0.0, "rev-vdW-DF2": 0.0, "HSE06+D3(BJ)": 0.0}, "bulk_metal_cohesive_energy_eV": {"r²SCAN+rVV10": 1.69, "PBEsol": 1.58, "rev-vdW-DF2": 1.1}, "clean_slab_in_r²SCAN+rVV10": {"band_edges_from_the_vacuum_on_a_2x2_mesh_through_Gamma_eV": [-5.41, -4.07]}, "other_runs": "Those of the lone adatom, the clean slab and the other references are in this pair's record of two atoms, and each smaller cluster's in its own.", "notes_on_the_results": {"doubts": ["Under the flat cluster, a slab atom over 4.5 Å away moved by 1.3 Å, so its energy may include a change of the surface itself.", "The lone adatom is only metastable. A separate search found one that stretches or opens a bond of the surface, and is more strongly bound by 0.42 eV in r²SCAN+rVV10 (28% of its binding)."]}, "run_times": ["relaxations with a learned potential, and not DFT, 3 runs (63 atoms): 1 to 13 s each on one shared H100.", "search for a cluster's structures on the learned potential PET-MAD-S v1.6.0 (63 atoms): 371 s on 8 vCPUs (AMD EPYC).", "search for a cluster's structures on the learned potential PET-OMat-S v1.0.0 (63 atoms): 212 s on 8 vCPUs (Intel Xeon).", "r²SCAN+rVV10 points of a first look at a cluster, in the DFT code, 7 runs (63 atoms): 11 to 13 s each on one H100.", "r²SCAN+rVV10 points of a first look at a cluster (first steps chosen on PET-MAD-S v1.6.0, corrected to them), in the DFT code, 4 runs (63 atoms): 17 to 21 s each on one H100.", "r²SCAN+rVV10 points of a first look at a cluster (first steps chosen on PET-OMat-S v1.0.0, corrected to them), in the DFT code, 4 runs (63 atoms): 17 to 18 s each on one H100.", "r²SCAN+rVV10 points that relax a cluster (first steps chosen on PET-MAD-S v1.6.0, corrected to them), in the DFT code (63 atoms): 41 s on one H100.", "r²SCAN+rVV10 points that relax a cluster (first steps chosen on PET-OMat-S v1.0.0, corrected to them), in the DFT code (63 atoms): 13 s on one H100.", "r²SCAN+rVV10 points that relax a cluster, with the search for lower states (first steps chosen on PET-MAD-S v1.6.0, corrected to them), in the DFT code (63 atoms): 23 s on one H100.", "r²SCAN+rVV10 points that relax a cluster, with the search for lower states (first steps chosen on PET-OMat-S v1.0.0, corrected to them), in the DFT code (63 atoms): 24 s on one H100.", "PBEsol points that relax a cluster, with the search for lower states (first steps chosen on PET-MAD-S v1.6.0, corrected to them), in the DFT code (63 atoms): 26 s on one H100.", "rev-vdW-DF2 points that relax a cluster, with the search for lower states (first steps chosen on PET-MAD-S v1.6.0, corrected to them), in the DFT code (63 atoms): 21 s on one H100.", "r²SCAN+rVV10 single points of a cluster lifted off its slab, with the search for lower states, in the DFT code, 2 runs (3 atoms): 9 s each on one H100.", "PBEsol points that relax a cluster, with the search for lower states (first steps chosen on PET-OMat-S v1.0.0, corrected to them), in the DFT code (63 atoms): 18 s on one H100.", "rev-vdW-DF2 points that relax a cluster, with the search for lower states (first steps chosen on PET-OMat-S v1.0.0, corrected to them), in the DFT code (63 atoms): 21 s on one H100."]}